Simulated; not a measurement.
{"material": "P-3m1 MgO₂H₂(0001) on F-43m SiC(111)B", "family": "junctions of semiconductors and insulators", "design": {"substrate": "SiC", "film": "MgO2H2", "fit": 1}, "method": "One abrupt interface between two stoichiometric slabs in vacuum, at 0 K, with the film strained to the substrate. Indices are on the axes of each space group's standard setting. Each crystal was relaxed beforehand in r²SCAN+rVV10 in VASP. The learned potential PET-MAD ranked its faces and endings, and with D3 chose the arrangement, and but for magnetic metals and some other magnets set the film's thinning and inner displacements and each slab's far face, which DFT holds as they are. r²SCAN+rVV10 in our DFT code (PAW, 480 eV, dipole correction) relaxed up to 6 Å on each side of the interface, and the same atoms of each slab alone, for up to three pairs of endings. The values are those of the pair with the highest work of separation less the cost of its two cuts, which is the potential's less what the bare slabs gain in DFT. Band edges are those of the unstrained bulk crystals in HSE06, plus any spin–orbit shift from r²SCAN in VASP, lined up by the atoms' potentials in each slab's middle, and followed to the interface along any field there.", "check_against_measurements": {"summary": "The valence offsets were compared with published measurements on 103 pairs, whatever face was measured, and the conduction offsets on 40, many of them derived from measured gaps. They were 0.91 and 0.93 eV off (root mean square). Half of the valence offsets were within 0.38 eV, but 19 missed by over 1 eV, and the worst by 3.9 eV. Sorted afterwards, those with a face that is said to be made neutral by a partly filled plane, or with a warning of a field, did no better than predicting no change, and those with a gap of over 6 eV were about 1.2 eV off. The work and the dipole are unchecked. About a fifth of the library was added after this comparison: most of its magnets, ordered alloys and semimetals, every crystal of over 24 atoms, and those with Pr, Nd or a noble gas.", "properties": {"valence offset": {"bar": "missed, with a mean error in a change of 0.92 eV, against a bar of 0.35 and 1.76 for predicting no change", "least_change_taken_as_resolved": "0.95 eV"}, "conduction offset": {"bar": "missed, with a mean error in a change of 0.70 eV, against a bar of 0.35 and 1.42 for predicting no change", "least_change_taken_as_resolved": "0.95 eV"}}}, "known_limit": "Our DFT code often warns that a k-mesh, which is shifted off Γ, lacks the crystal's symmetry. For 107 bulk crystals with that warning, the HSE06 gaps were within 0.1 eV of VASP's. Its effect on the slabs is untested.", "warnings": ["Nothing tests how far the two crystals would react in time, or whether this interface could be grown. Other faces, endings or oxygen contents can give very different values."], "caution": "Some of these results are doubtful; see the notes after them.", "substrate": {"formula": "SiC", "space_group": "F-43m", "lattice_lengths_A": [4.35, 4.35, 4.35], "face": "(111)B", "cells_in_the_ending": 4, "outer_planes_before_relaxing": "Si, C₄ at 1.9 Å, Si₄ at 2.5 Å", "on_the_relaxed_bare_face": "each element's outermost atom lies at a depth of 0.0 Å for Si and 0.9 Å for C", "hse06_gap_eV": 2.22, "r2scan_rvv10_gap_without_spin_orbit_coupling_eV": 1.68, "spin_orbit_coupling_included": false, "bare_ionisation_energy_eV": 5.88, "bare_electron_affinity_eV": 3.66}, "film": {"formula": "MgO2H2", "space_group": "P-3m1", "lattice_lengths_A": [3.12, 3.12, 4.574], "face": "(0001)", "cells_in_the_ending": 1, "outer_planes_before_relaxing": "H, O at 1.0 Å, Mg at 2.0 Å", "on_the_relaxed_bare_face": "each element's outermost atom lies at a depth of 0.0 Å for H, 1.0 Å for O and 2.0 Å for Mg", "note": "The lattice lengths are the unstrained crystal's, and the bare levels the strained film's.", "hse06_gap_eV": 6.54, "r2scan_rvv10_gap_without_spin_orbit_coupling_eV": 5.34, "spin_orbit_coupling_included": false, "bare_ionisation_energy_eV": 5.47, "bare_electron_affinity_eV": -1.07}, "fit": "4 cells of MgO₂H₂(0001) on 4 of SiC(111)B, with [2-1-10] along [10-1], in 32.8 Å² and 152 atoms; the film is strained by −1.4% and −1.4% in the plane and +0.8% along its normal", "values": {"valence_offset_eV": -4.09, "conduction_offset_eV": 0.23, "work_of_separation_J_per_m2": 1.17, "shortest_distance_across_A": 1.77, "interface_dipole_eV": -4.5, "alignment": "straddling (type I), with the lower conduction edge in SiC and the higher valence edge in SiC"}, "standard_errors": {"valence_offset_eV": 0.1, "conduction_offset_eV": 0.1, "interface_dipole_eV": 0.1}, "definitions": {"valence_offset_eV": "The film's valence edge less the substrate's.", "conduction_offset_eV": "The film's conduction edge less the substrate's.", "work_of_separation_J_per_m2": "The energy to part the interface into two relaxed slabs, with the film still strained.", "shortest_distance_across_A": "The shortest distance between an atom of the substrate and one of the film.", "interface_dipole_eV": "How far joining raises the film's levels against the substrate's, from where a common vacuum level puts them.", "standard_errors": "Rough allowances for tied endings, a field in a slab, charge in r²SCAN's bands or a semimetal's gap on the k-mesh. They aren't statistical, and leave out the method's own error."}, "search": ["the learned potential PET-MAD, with D3's dispersion, relaxed 32 placings of 2 pairs of endings, and has a work of separation of 1.19 J/m² for this one", "SiC(111)B is made neutral by a partly filled outer plane, and ends, before relaxing and in 4 cells of its face, in Si, C₄ at 1.9 Å, Si₄ at 2.5 Å", "MgO₂H₂ ends, before relaxing and in one cell of its face, in H, O at 1.0 Å, Mg at 2.0 Å"], "other_endings": ["in the same DFT with SiC ending in C₃, Si₄ at 0.6 Å, C₄ at 2.5 Å, which ranks 0.94 J/m² behind: valence offset +0.19 eV, conduction offset +4.50 eV, dipole −2.01 eV and work of separation 0.42 J/m², with a bare ionisation energy of 7.67 eV for SiC and H–C nearest across (its joined cell's furthest atom, of Si, moved 0.27 Å; less sure, for a field in a slab, next to no gap in the joined cell and states deep in a bare slab's gap)"], "bonding": "shortest distance across 1.77 Å (O–Si, the film's atom first); contacts within 1.17 times their covalent radii and 0.7 Å of both atoms' shortest: O–Si 3.1 per nm² at 1.77 Å", "structure": {"cell_A": [[6.152, 0.0, 0.0], [-3.076, 5.328, 0.0], [0.0, 0.0, 53.76]], "symbols": "Si Si Si C C C C Si Si Si Si C C C C Si Si Si Si C C C C Si Si Si Si C C C C Si Si Si Si C C C C Si Si Si Si C C C C Si Si Si Si C C C C Si Si Si Si C C C C Si Si Si Si C C C C Si H O Mg O H H O Mg O H H O Mg O H H O Mg O H H O Mg O H H O Mg O H H O Mg O H H O Mg O H H O Mg O H H O Mg O H H O Mg O H H O Mg O H H O Mg O H H O Mg O H H O Mg O H H O Mg O H", "substrate_atoms": 72, "positions_from_the_learned_potential_A": [[-1.5, 2.64, 6.74], [0.0, 0.04, 6.74], [1.5, 2.64, 6.74], [1.52, 0.9, 7.02], [0.0, 3.52, 7.02], [4.64, 0.9, 7.02], [3.08, 3.55, 6.98], [0.0, 3.56, 8.9], [1.55, 0.88, 8.9], [3.08, 3.55, 8.99], [4.61, 0.88, 8.9], [3.08, 1.77, 9.54], [1.54, 4.44, 9.54], [0.0, 1.78, 9.56], [-1.54, 4.44, 9.54], [1.54, 4.44, 11.44], [3.08, 1.78, 11.44], [-1.54, 4.44, 11.44], [0.0, 1.78, 11.44], [4.61, 2.66, 12.06], [6.15, 0.0, 12.06], [1.54, 2.66, 12.06], [3.08, 0.0, 12.06], [0.0, -0.0, 13.95], [-1.54, 2.66, 13.95], [3.08, -0.0, 13.95], [1.54, 2.66, 13.95], [-0.0, 3.55, 14.58], [1.54, 0.89, 14.58], [3.08, 3.55, 14.58], [4.61, 0.89, 14.58], [1.54, 0.89, 16.46], [0.0, 3.55, 16.46], [4.61, 0.89, 16.46], [3.08, 3.55, 16.46], [1.54, 4.44, 17.09], [3.08, 1.78, 17.09], [-1.54, 4.44, 17.09], [0.0, 1.78, 17.09], [3.08, 1.78, 18.97], [1.54, 4.44, 18.97], [-0.0, 1.78, 18.97], [-1.54, 4.44, 18.97], [0.0, -0.0, 19.6], [-1.54, 2.66, 19.6], [3.08, -0.0, 19.6], [1.54, 2.66, 19.6], [-1.54, 2.66, 21.48], [-3.08, 5.33, 21.48], [1.54, 2.66, 21.48], [-0.0, 5.33, 21.48], [1.54, 0.89, 22.11], [0.0, 3.55, 22.11], [4.61, 0.89, 22.11], [3.08, 3.55, 22.11], [0.01, 3.56, 24.0], [1.54, 0.89, 23.98], [3.07, 3.56, 24.0], [4.61, 0.87, 24.0], [3.08, 1.78, 24.57], [1.54, 4.44, 24.73], [-0.0, 1.78, 24.57], [-1.54, 4.44, 24.57], [1.54, 4.44, 26.76], [3.16, 1.82, 26.44], [-1.54, 4.35, 26.44], [-0.09, 1.82, 26.44], [-1.54, 2.67, 27.09], [0.1, 0.06, 27.15], [1.54, 2.55, 27.17], [2.98, 0.06, 27.17], [1.54, 0.89, 28.05], [1.5, 2.52, 47.02], [1.49, 2.52, 46.07], [1.49, 4.3, 45.04], [3.03, 3.41, 43.98], [3.03, 3.41, 43.02], [1.49, 2.53, 42.39], [1.49, 2.53, 41.43], [1.49, 4.3, 40.38], [3.03, 3.42, 39.33], [3.03, 3.42, 38.37], [1.49, 2.53, 37.78], [1.49, 2.53, 36.82], [1.49, 4.3, 35.77], [3.03, 3.42, 34.72], [3.05, 3.43, 33.76], [1.52, 2.54, 33.01], [1.49, 2.51, 32.05], [1.46, 4.3, 30.93], [3.1, 3.43, 30.04], [3.31, 3.26, 29.11], [4.57, 2.52, 47.02], [4.57, 2.52, 46.07], [-1.58, 4.3, 45.04], [-0.04, 3.41, 43.98], [-0.05, 3.41, 43.02], [4.57, 2.53, 42.39], [4.57, 2.53, 41.43], [-1.58, 4.3, 40.38], [-0.05, 3.42, 39.33], [-0.05, 3.42, 38.37], [4.57, 2.53, 37.78], [4.57, 2.53, 36.82], [-1.58, 4.3, 35.77], [-0.05, 3.42, 34.72], [-0.04, 3.43, 33.76], [4.57, 2.46, 33.24], [4.56, 2.51, 32.28], [-1.56, 4.21, 31.21], [-0.12, 3.39, 30.07], [-0.33, 3.3, 29.13], [-0.04, 5.19, 47.02], [-0.05, 5.19, 46.07], [3.03, 1.64, 45.04], [4.57, 0.75, 43.98], [4.56, 0.75, 43.02], [-0.05, 5.19, 42.39], [-0.05, 5.19, 41.43], [3.03, 1.64, 40.38], [4.57, 0.75, 39.33], [4.57, 0.75, 38.37], [-0.05, 5.19, 37.78], [-0.05, 5.19, 36.82], [3.03, 1.64, 35.77], [4.57, 0.75, 34.72], [4.56, 0.69, 33.76], [-0.07, 5.23, 33.05], [-0.06, 5.21, 32.09], [3.08, 1.68, 31.14], [4.54, 0.8, 30.05], [4.52, 0.98, 29.1], [3.04, 5.19, 47.02], [3.03, 5.19, 46.07], [-0.05, 1.64, 45.04], [1.49, 0.75, 43.98], [1.49, 0.75, 43.02], [3.03, 5.19, 42.39], [3.03, 5.19, 41.43], [-0.05, 1.64, 40.38], [1.49, 0.75, 39.33], [1.49, 0.75, 38.37], [3.03, 5.19, 37.78], [3.03, 5.19, 36.82], [-0.05, 1.64, 35.77], [1.49, 0.75, 34.72], [1.46, 0.77, 33.76], [3.01, 5.2, 33.03], [3.03, 5.19, 32.07], [-0.12, 1.69, 31.13], [1.28, 0.66, 29.76], [0.52, 0.03, 29.63]], "relaxed_positions_A": [[-1.5, 2.64, 6.74], [0.0, 0.04, 6.74], [1.5, 2.64, 6.74], [1.52, 0.9, 7.02], [0.0, 3.52, 7.02], [4.64, 0.9, 7.02], [3.08, 3.55, 6.98], [0.0, 3.56, 8.9], [1.55, 0.88, 8.9], [3.08, 3.55, 8.99], [4.61, 0.88, 8.9], [3.08, 1.77, 9.54], [1.54, 4.44, 9.54], [0.0, 1.78, 9.56], [-1.54, 4.44, 9.54], [1.54, 4.44, 11.44], [3.08, 1.78, 11.44], [-1.54, 4.44, 11.44], [0.0, 1.78, 11.44], [4.61, 2.66, 12.06], [6.15, 0.0, 12.06], [1.54, 2.66, 12.06], [3.08, 0.0, 12.06], [0.0, 0.0, 13.95], [-1.54, 2.66, 13.95], [3.08, 0.0, 13.95], [1.54, 2.66, 13.95], [0.0, 3.55, 14.58], [1.54, 0.89, 14.58], [3.08, 3.55, 14.58], [4.61, 0.89, 14.58], [1.54, 0.89, 16.46], [0.0, 3.55, 16.46], [4.61, 0.89, 16.46], [3.08, 3.55, 16.46], [1.54, 4.44, 17.09], [3.08, 1.78, 17.09], [-1.54, 4.44, 17.09], [0.0, 1.78, 17.09], [3.08, 1.78, 18.97], [1.54, 4.44, 18.97], [0.0, 1.78, 18.97], [-1.54, 4.44, 18.97], [0.0, 0.0, 19.6], [-1.54, 2.66, 19.6], [3.08, 0.0, 19.6], [1.54, 2.66, 19.6], [-1.54, 2.66, 21.48], [-3.08, 5.33, 21.48], [1.54, 2.66, 21.48], [0.0, 5.33, 21.48], [1.54, 0.89, 22.11], [0.0, 3.55, 22.11], [4.61, 0.89, 22.11], [3.08, 3.55, 22.11], [0.01, 3.56, 24.0], [1.54, 0.89, 23.98], [3.07, 3.56, 24.0], [4.62, 0.87, 24.01], [3.08, 1.78, 24.58], [1.54, 4.44, 24.75], [0.0, 1.78, 24.58], [-1.53, 4.44, 24.58], [1.54, 4.44, 26.76], [3.16, 1.82, 26.44], [-1.54, 4.35, 26.44], [-0.07, 1.82, 26.44], [-1.53, 2.67, 27.1], [0.1, 0.05, 27.17], [1.55, 2.55, 27.19], [2.99, 0.06, 27.18], [1.55, 0.88, 28.06], [1.49, 2.52, 47.01], [1.48, 2.52, 46.05], [1.48, 4.3, 45.02], [3.02, 3.41, 43.96], [3.01, 3.41, 43.01], [1.48, 2.52, 42.38], [1.48, 2.52, 41.41], [1.48, 4.3, 40.36], [3.02, 3.41, 39.32], [3.02, 3.41, 38.35], [1.48, 2.52, 37.77], [1.48, 2.52, 36.8], [1.48, 4.3, 35.75], [3.02, 3.41, 34.7], [3.04, 3.42, 33.74], [1.5, 2.52, 33.04], [1.48, 2.51, 32.08], [1.46, 4.29, 30.93], [3.08, 3.41, 30.06], [3.27, 3.26, 29.12], [4.56, 2.52, 47.01], [4.56, 2.52, 46.05], [-1.59, 4.3, 45.02], [-0.06, 3.41, 43.96], [-0.06, 3.41, 43.01], [4.56, 2.52, 42.38], [4.56, 2.52, 41.41], [-1.6, 4.3, 40.36], [-0.06, 3.41, 39.32], [-0.06, 3.41, 38.35], [4.56, 2.52, 37.77], [4.56, 2.52, 36.8], [-1.6, 4.3, 35.75], [-0.06, 3.41, 34.7], [-0.04, 3.43, 33.74], [4.57, 2.49, 33.24], [4.55, 2.52, 32.28], [-1.57, 4.22, 31.18], [-0.12, 3.39, 30.08], [-0.31, 3.31, 29.13], [-0.05, 5.18, 47.01], [-0.06, 5.18, 46.05], [3.02, 1.63, 45.02], [4.56, 0.74, 43.96], [4.55, 0.75, 43.01], [-0.06, 5.19, 42.38], [-0.06, 5.19, 41.41], [3.02, 1.64, 40.36], [4.56, 0.75, 39.32], [4.56, 0.75, 38.35], [-0.06, 5.19, 37.77], [-0.06, 5.19, 36.8], [3.02, 1.64, 35.75], [4.56, 0.75, 34.7], [4.55, 0.72, 33.74], [-0.08, 5.23, 33.07], [-0.07, 5.21, 32.11], [3.08, 1.68, 31.14], [4.54, 0.8, 30.07], [4.51, 0.98, 29.11], [3.03, 5.18, 47.01], [3.02, 5.18, 46.05], [-0.06, 1.63, 45.02], [1.48, 0.74, 43.96], [1.48, 0.75, 43.01], [3.02, 5.19, 42.38], [3.02, 5.19, 41.41], [-0.06, 1.64, 40.36], [1.48, 0.75, 39.32], [1.48, 0.75, 38.35], [3.02, 5.19, 37.77], [3.02, 5.19, 36.8], [-0.06, 1.64, 35.75], [1.48, 0.75, 34.7], [1.44, 0.75, 33.74], [2.99, 5.18, 33.05], [3.02, 5.19, 32.09], [-0.12, 1.69, 31.14], [1.26, 0.65, 29.79], [0.48, 0.07, 29.62]], "largest_force_eV_per_A": 0.024}, "notes_on_the_results": {"warnings": ["The slab of SiC carries a field, by which its levels are put 0.35 eV higher at the interface than in its middle. The values are less sure for that.", "Alone, the slab of SiC has states deep in its gap, as a face that isn't fully reconstructed does. Its bare levels, the dipole and the work may therefore be far from a real surface's, and so may the line-up where the crystals hardly bond.", "The slab of MgO₂H₂ carries a field, by which its levels are put 0.56 eV lower at the interface than in its middle. The values are less sure for that.", "The joined cell has rearranged, moving an atom of Si in SiC by 2.0 Å and an atom of H in MgO₂H₂ by 1.3 Å, and another search could end elsewhere.", "Alone, the slab of SiC has rearranged, moving an atom of Si by 2.0 Å, much as in the joined cell. Its bare levels are that slab's, and the work is measured against it."]}, "run_times": ["structure search with the learned potential PET-MAD and D3 (152 atoms): 368 s on 16 vCPUs (AMD EPYC).", "r²SCAN+rVV10 potentials and edges of a bulk crystal in our DFT code, 2 runs (2 to 5 atoms): 3 to 6 s each on 16 vCPUs (AMD EPYC, Intel Xeon).", "HSE06 band edges of a bulk crystal in our DFT code, 2 runs (2 to 5 atoms): 7 to 8 s each on 16 vCPUs (AMD EPYC, Intel Xeon).", "r²SCAN+rVV10 relaxation of a slab in our DFT code (152 atoms): 1,676 s on 16 vCPUs (Intel Xeon).", "r²SCAN+rVV10 single point of a slab in our DFT code (152 atoms): 347 s on 16 vCPUs (AMD EPYC).", "r²SCAN+rVV10 relaxation of a slab in our DFT code, 4 runs (72 to 152 atoms): 46 to 297 s each on 16 vCPUs (AMD EPYC, Intel Xeon).", "r²SCAN+rVV10 single point of a slab in our DFT code, 4 runs (72 to 152 atoms): 19 to 110 s each on 16 vCPUs (AMD EPYC)."]}